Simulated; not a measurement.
{"material": "amorphous Si₆₈Al₂₁Ta₁₁ oxide", "family": "silicate, aluminate and oxynitride glasses", "design": {"Al": 21, "Mg": 0, "Sr": 0, "La": 0, "Y": 0, "Sc": 0, "Ta": 11, "Ti": 0, "nitrogen": 0}, "nominal_atomic_percent": {"Si": 23.05, "Al": 7.12, "Ta": 3.73, "O": 66.1}, "method": "One small cell of this glass, which a learned potential quenched from the melt. r²SCAN in the DFT code relaxed the atoms without spin, in a cell whose volume the potential had set, and HSE06 was run on the result. A gap lies between a cell's highest filled and lowest empty levels at Γ, so tail and defect states count. The formation energy is from the elements' crystals and O₂ and N₂ molecules, with no correction. The quench is many orders of magnitude faster than any real melt's, and the glass has no hydrogen or pores, so a deposited film may be denser or lighter. This composition may crystallise or unmix when it is really melted.", "check_against_measurements": "None of these values has been checked against measurements.", "atoms_in_the_cell": {"Al": 5, "O": 51, "Si": 18, "Ta": 3}, "shows_crystalline_order": false, "formation_energy_ev_per_atom": -2.948, "r2scan_gap_ev": 3.484, "hse06_gap_ev": 4.672, "relaxation": {"converged": true, "steps": 9, "energy_change_ev": -0.186, "largest_force_left_ev_per_angstrom": 0.015}, "structure_from_the_learned_potential": {"cubic_cell_side_angstrom": 10.546, "positions_angstrom": {"Al": [[7.996, 1.377, 7.037], [1.242, 5.128, 8.377], [1.367, 7.868, 8.569], [0.523, 3.896, 5.359], [3.445, 9.228, 6.136]], "O": [[2.897, 8.775, 7.793], [0.883, 6.421, 9.59], [9.109, 7.077, 4.173], [1.491, 5.323, 4.994], [8.003, 3.266, 2.437], [0.675, 7.863, 5.477], [4.144, 2.309, 5.277], [9.766, 9.608, 4.499], [10.518, 8.858, 8.437], [1.871, 2.176, 0.049], [5.503, 3.776, 2.377], [4.301, 2.529, 9.659], [2.454, 8.152, 10.154], [6.154, 3.988, 4.981], [2.941, 2.019, 7.561], [5.116, 9.404, 5.716], [3.297, 0.065, 9.612], [6.379, 1.876, 6.699], [7.759, 8.07, 1.496], [3.885, 1.077, 1.311], [6.511, 6.349, 10.299], [5.073, 0.177, 3.314], [5.168, 8.179, 3.484], [2.635, 0.123, 5.722], [8.823, 8.139, 6.601], [6.902, 3.746, 0.096], [1.664, 4.755, 0.976], [4.504, 5.688, 3.86], [8.36, 10.452, 7.825], [5.033, 8.481, 9.303], [8.004, 8.407, 9.209], [8.722, 5.471, 0.896], [7.307, 9.871, 4.12], [7.067, 5.765, 3.126], [9.985, 3.598, 4.045], [6.445, 1.48, 1.358], [1.495, 2.508, 5.47], [3.107, 7.557, 5.092], [10.52, 4.438, 7.158], [2.907, 7.135, 2.317], [0.16, 3.861, 9.534], [5.723, 9.62, 0.934], [1.752, 6.542, 7.321], [9.233, 1.092, 2.993], [4.85, 3.859, 7.299], [8.658, 1.29, 5.456], [8.425, 5.004, 8.863], [8.837, 2.516, 8.029], [2.733, 4.409, 8.723], [0.04, 7.031, 1.825], [10.394, 2.889, 1.497]], "Si": [[1.745, 6.709, 5.693], [0.905, 3.402, 0.425], [3.322, 1.472, 10.415], [5.432, 2.968, 6.04], [9.486, 3.875, 8.362], [3.729, 3.246, 8.299], [2.769, 1.7, 5.955], [5.713, 9.556, 4.237], [6.697, 3.046, 1.543], [9.458, 2.709, 2.828], [3.929, 7.156, 3.609], [8.98, 9.013, 8.002], [5.839, 4.796, 3.609], [8.686, 0.24, 4.277], [7.621, 5.146, 10.281], [5.296, 0.421, 1.742], [9.668, 8.183, 5.212], [3.551, 9.073, 9.303]], "Ta": [[6.615, 8.246, 10.413], [1.578, 6.659, 0.928], [8.576, 6.685, 2.381]]}}, "structure_relaxed_by_dft": {"cubic_cell_side_angstrom": 10.546, "positions_angstrom": {"Al": [[7.962, 1.39, 7.0], [1.265, 5.105, 8.377], [1.371, 7.837, 8.567], [0.518, 3.895, 5.322], [3.449, 9.254, 6.126]], "O": [[2.915, 8.779, 7.796], [0.889, 6.387, 9.601], [9.172, 7.146, 4.147], [1.46, 5.345, 4.976], [7.989, 3.301, 2.442], [0.68, 7.899, 5.545], [4.109, 2.298, 5.268], [9.807, 9.678, 4.56], [10.52, 8.826, 8.455], [1.883, 2.157, 0.077], [5.507, 3.832, 2.344], [4.305, 2.507, 9.654], [2.435, 8.147, 10.148], [6.156, 3.926, 4.964], [2.931, 2.024, 7.551], [5.117, 9.437, 5.721], [3.3, 0.059, 9.61], [6.315, 1.801, 6.685], [7.773, 8.016, 1.53], [3.895, 1.047, 1.312], [6.551, 6.363, 10.296], [5.13, 0.209, 3.325], [5.136, 8.197, 3.481], [2.593, 0.112, 5.715], [8.814, 8.164, 6.6], [6.922, 3.762, 0.068], [1.61, 4.737, 0.979], [4.515, 5.679, 3.9], [8.419, 10.487, 7.799], [5.025, 8.467, 9.361], [7.987, 8.482, 9.216], [8.732, 5.464, 0.91], [7.329, 9.818, 4.152], [7.054, 5.782, 3.176], [9.967, 3.616, 4.014], [6.447, 1.518, 1.347], [1.453, 2.493, 5.465], [3.097, 7.559, 5.091], [10.544, 4.439, 7.166], [2.915, 7.076, 2.332], [0.16, 3.813, 9.522], [5.798, 9.645, 0.954], [1.779, 6.525, 7.319], [9.19, 1.079, 2.969], [4.854, 3.834, 7.292], [8.598, 1.34, 5.407], [8.471, 5.043, 8.868], [8.768, 2.571, 7.978], [2.753, 4.395, 8.744], [0.067, 7.035, 1.777], [10.367, 2.855, 1.489]], "Si": [[1.728, 6.716, 5.692], [0.873, 3.359, 0.417], [3.332, 1.466, 10.42], [5.406, 2.923, 6.032], [9.491, 3.88, 8.345], [3.739, 3.226, 8.293], [2.74, 1.695, 5.948], [5.727, 9.564, 4.244], [6.696, 3.084, 1.525], [9.432, 2.688, 2.822], [3.928, 7.141, 3.622], [8.998, 9.043, 7.985], [5.834, 4.772, 3.632], [8.677, 0.25, 4.277], [7.66, 5.151, 10.271], [5.324, 0.437, 1.747], [9.683, 8.233, 5.229], [3.534, 9.064, 9.31]], "Ta": [[6.628, 8.261, 10.421], [1.59, 6.62, 0.929], [8.563, 6.64, 2.417]]}}, "run_times": ["a learned potential's quench at 7 K/ps in LAMMPS, 4 melts to a run, 4 runs (399 to 401 atoms): 3,723 to 4,198 s each on 4 vCPUs (AMD EPYC).", "a learned potential's quench of 6 small cells in LAMMPS (77 atoms): 210 s on 4 vCPUs (AMD EPYC).", "r²SCAN relaxation, 6 runs (77 to 82 atoms): 37 to 86 s each on 16 vCPUs (Intel Xeon).", "r²SCAN single point, 6 runs (77 to 82 atoms): 9 to 14 s each on 16 vCPUs (Intel Xeon).", "HSE06 single point, 6 runs (77 to 82 atoms): 19 to 42 s each on 16 vCPUs (AMD EPYC, Intel Xeon)."]}